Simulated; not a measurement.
{"material": "R-3m KHoS₂(10-14) on P-4m2 CdZnTe₂(112) [zincblende (110)]", "family": "junctions of semiconductors and insulators", "design": {"substrate": "CdZnTe2", "film": "KHoS2", "fit": 1}, "method": "One abrupt interface between two stoichiometric slabs in vacuum, at 0 K, with the film strained to the substrate. Indices are on the axes of each space group's standard setting. Each crystal was relaxed beforehand in r²SCAN+rVV10 in VASP. The learned potential PET-MAD ranked its faces and endings, and with D3 chose the arrangement, and but for magnetic metals and some other magnets set the film's thinning and inner displacements and each slab's far face, which DFT holds as they are. r²SCAN+rVV10 in our DFT code (PAW, 480 eV, dipole correction) relaxed up to 6 Å on each side of the interface, and the same atoms of each slab alone, for up to three pairs of endings. The values are those of the pair with the highest work of separation less the cost of its two cuts, which is the potential's less what the bare slabs gain in DFT. Band edges are those of the unstrained bulk crystals in HSE06, plus any spin–orbit shift from r²SCAN in VASP, lined up by the atoms' potentials in each slab's middle, and followed to the interface along any field there.", "check_against_measurements": {"summary": "The valence offsets were compared with published measurements on 103 pairs, whatever face was measured, and the conduction offsets on 40, many of them derived from measured gaps. They were 0.91 and 0.93 eV off (root mean square). Half of the valence offsets were within 0.38 eV, but 19 missed by over 1 eV, and the worst by 3.9 eV. Sorted afterwards, those with a face that is said to be made neutral by a partly filled plane, or with a warning of a field, did no better than predicting no change, and those with a gap of over 6 eV were about 1.2 eV off. The work and the dipole are unchecked. About a fifth of the library was added after this comparison: most of its magnets, ordered alloys and semimetals, every crystal of over 24 atoms, and those with Pr, Nd or a noble gas.", "properties": {"valence offset": {"bar": "missed, with a mean error in a change of 0.92 eV, against a bar of 0.35 and 1.76 for predicting no change", "least_change_taken_as_resolved": "0.95 eV"}, "conduction offset": {"bar": "missed, with a mean error in a change of 0.70 eV, against a bar of 0.35 and 1.42 for predicting no change", "least_change_taken_as_resolved": "0.95 eV"}}}, "known_limit": "Where our DFT code holds a lanthanide's 4f shell in the core, it uses pslibrary's PAW files with an added f projector. That projector was set by agreement with VASP, so a repeat in VASP isn't wholly independent.", "warnings": ["The 4f electrons of Ho are held in the core, as for a trivalent atom, by pslibrary's PAW files with an added f projector that was set by agreement with VASP.", "CdZnTe₂ is a small ordered cell, which stands for a crystal whose mixed atoms are usually disordered. Its gap and band edges may differ from a random one's by a few tenths of an eV.", "Nothing tests how far the two crystals would react in time, or whether this interface could be grown. Other faces, endings or oxygen contents can give very different values."], "substrate": {"formula": "CdZnTe2", "space_group": "P-4m2", "lattice_lengths_A": [4.431, 4.431, 6.381], "face": "(112)", "cells_in_the_ending": 1, "outer_planes_before_relaxing": "CdZnTe₂, CdZnTe₂ at 2.3 Å", "on_the_relaxed_bare_face": "each element's outermost atom lies at a depth of 0.0 Å for Te, 0.9 Å for Cd and 0.9 Å for Zn", "hse06_gap_eV": 1.53, "r2scan_rvv10_gap_without_spin_orbit_coupling_eV": 1.36, "spin_orbit_coupling_included": true, "bare_ionisation_energy_eV": 5.37, "bare_electron_affinity_eV": 3.84}, "film": {"formula": "KHoS2", "space_group": "R-3m", "lattice_lengths_A": [4.0, 4.0, 21.816], "face": "(10-14)", "cells_in_the_ending": 1, "outer_planes_before_relaxing": "KHoS, S at 0.4 Å, KHoS at 3.0 Å", "on_the_relaxed_bare_face": "each element's outermost atom lies at a depth of 0.0 Å for K, 0.0 Å for S and 0.4 Å for Ho", "note": "The lattice lengths are the unstrained crystal's, and the bare levels the strained film's.", "hse06_gap_eV": 3.18, "r2scan_rvv10_gap_without_spin_orbit_coupling_eV": 2.65, "spin_orbit_coupling_included": true, "bare_ionisation_energy_eV": 5.48, "bare_electron_affinity_eV": 2.3}, "fit": "3 cells of KHoS₂(10-14) on 2 of CdZnTe₂(112), with [20-2-1] along [11-1], in 112.1 Å² and 164 atoms; the film is strained by +4.4% and +3.8% in the plane and −1.5% along its normal", "values": {"valence_offset_eV": -1.19, "conduction_offset_eV": 0.46, "work_of_separation_J_per_m2": 0.42, "shortest_distance_across_A": 2.59, "interface_dipole_eV": -1.08, "alignment": "straddling (type I), with the lower conduction edge in CdZnTe₂ and the higher valence edge in CdZnTe₂"}, "standard_errors": {}, "definitions": {"valence_offset_eV": "The film's valence edge less the substrate's.", "conduction_offset_eV": "The film's conduction edge less the substrate's.", "work_of_separation_J_per_m2": "The energy to part the interface into two relaxed slabs, with the film still strained.", "shortest_distance_across_A": "The shortest distance between an atom of the substrate and one of the film.", "interface_dipole_eV": "How far joining raises the film's levels against the substrate's, from where a common vacuum level puts them."}, "search": ["the learned potential PET-MAD, with D3's dispersion, relaxed 32 placings, and has a work of separation of 0.45 J/m² for this one", "CdZnTe₂ ends, before relaxing and in one cell of its face, in CdZnTe₂, CdZnTe₂ at 2.3 Å", "KHoS₂ ends, before relaxing and in one cell of its face, in KHoS, S at 0.4 Å, KHoS at 3.0 Å", "CdZnTe₂'s indices are on its ordered cell's axes, and its (112) is the (110) face of its parent zincblende", "the potential has no spin, and was given Y in place of Ho"], "other_endings": [], "bonding": "shortest distance across 2.59 Å (S–Cd, the film's atom first); contacts within 1.17 times their covalent radii and 0.7 Å of both atoms' shortest: S–Cd 1.8 per nm² at 2.59–2.62 Å, Ho–Te 1.8 per nm² at 3.20–3.25 Å, K–Te 1.8 per nm² at 3.21–3.30 Å", "structure": {"cell_A": [[0.0, 8.943, 0.0], [-12.531, 0.0, 0.0], [0.0, 0.0, 56.0]], "symbols": "Te Cd Zn Te Te Cd Zn Te Te Cd Zn Te Te Cd Zn Te Te Cd Zn Te Te Cd Zn Te Te Cd Zn Te Te Cd Zn Te Te Cd Zn Te Te Cd Zn Te Te Cd Zn Te Te Cd Zn Te Te Cd Zn Te Te Cd Zn Te Te Cd Zn Te Te Cd Zn Te Te Cd Zn Te Te Cd Zn Te Te Cd Zn Te Te Cd Zn Te S K Ho S S K Ho S S K Ho S S K Ho S S K Ho S S K Ho S S K Ho S S K Ho S S K Ho S S K Ho S S K Ho S S K Ho S S K Ho S S K Ho S S K Ho S S K Ho S S K Ho S S K Ho S S K Ho S S K Ho S S K Ho S", "substrate_atoms": 80, "positions_from_the_learned_potential_A": [[-4.73, 8.49, 7.54], [-3.59, 1.92, 8.36], [-3.58, 6.33, 8.39], [-4.94, 4.25, 7.7], [-1.54, 6.3, 9.99], [-6.18, 8.62, 9.95], [-6.24, 4.15, 9.99], [-1.52, 2.0, 10.18], [-4.7, 4.1, 12.17], [-3.13, 6.42, 12.28], [-3.13, 1.95, 12.28], [-4.7, 8.75, 12.38], [-1.57, 1.9, 14.43], [-6.27, 4.23, 14.52], [-6.27, 8.7, 14.52], [-1.57, 6.56, 14.61], [-4.7, 8.65, 16.66], [-3.13, 2.03, 16.75], [-3.13, 6.5, 16.75], [-4.7, 4.36, 16.85], [-1.57, 6.45, 18.9], [-6.27, 8.78, 18.99], [-6.27, 4.31, 18.99], [-1.57, 2.17, 19.08], [-4.7, 4.26, 21.13], [-3.13, 6.59, 21.23], [-3.13, 2.11, 21.23], [-4.7, 8.92, 21.32], [-1.49, 2.06, 23.31], [-6.36, 4.39, 23.38], [-6.3, 8.88, 23.44], [-1.52, 6.71, 23.52], [-4.75, 8.82, 25.59], [-3.08, 2.1, 25.59], [-3.24, 6.71, 25.52], [-4.62, 4.46, 25.57], [-1.98, 6.54, 27.82], [-6.03, 8.88, 28.11], [-6.56, 4.41, 27.25], [-1.58, 2.38, 27.92], [-11.0, 8.49, 7.54], [-9.85, 1.92, 8.36], [-9.84, 6.33, 8.39], [-11.21, 4.25, 7.7], [-7.8, 6.3, 9.99], [-12.44, 8.62, 9.95], [-12.51, 4.15, 9.99], [-7.78, 2.0, 10.18], [-10.97, 4.1, 12.17], [-9.4, 6.42, 12.28], [-9.4, 1.95, 12.28], [-10.96, 8.75, 12.38], [-7.83, 1.9, 14.43], [0.0, 4.23, 14.52], [0.0, 8.7, 14.52], [-7.83, 6.56, 14.61], [-10.96, 8.65, 16.66], [-9.4, 2.03, 16.75], [-9.4, 6.5, 16.75], [-10.96, 4.36, 16.85], [-7.83, 6.45, 18.9], [0.0, 8.78, 18.99], [0.0, 4.31, 18.99], [-7.83, 2.17, 19.08], [-10.96, 4.26, 21.13], [-9.4, 6.59, 21.23], [-9.4, 2.11, 21.23], [-10.96, 8.92, 21.32], [-7.9, 2.05, 23.37], [-12.47, 4.39, 23.48], [-12.48, 8.85, 23.51], [-7.88, 6.74, 23.59], [-11.1, 8.76, 25.83], [-9.43, 2.06, 25.74], [-9.39, 6.77, 25.78], [-10.86, 4.53, 25.82], [-7.76, 6.59, 27.89], [-0.37, 8.82, 28.1], [-0.45, 4.55, 27.27], [-7.71, 2.23, 27.92], [-4.96, 2.34, 48.46], [-7.04, 8.63, 48.45], [-7.05, 4.07, 48.1], [-4.96, 5.99, 48.16], [-7.05, 4.24, 45.48], [-4.96, 1.61, 45.43], [-4.96, 6.16, 45.43], [-7.05, 8.01, 45.28], [-4.96, 6.19, 42.67], [-7.05, 3.59, 42.51], [-7.05, 8.06, 42.51], [-4.96, 0.98, 42.35], [-7.05, 8.12, 39.79], [-4.96, 5.51, 39.63], [-4.96, 1.04, 39.63], [-7.05, 2.91, 39.47], [-4.96, 1.1, 36.91], [-7.05, 7.44, 36.75], [-7.05, 2.97, 36.75], [-4.96, 4.83, 36.59], [-7.03, 3.02, 34.02], [-4.97, 0.43, 33.77], [-4.96, 4.92, 33.82], [-7.04, 6.79, 33.71], [-4.97, 5.0, 31.09], [-2.99, 2.45, 30.88], [-7.18, 6.84, 30.99], [-5.0, 8.63, 30.49], [-9.13, 2.34, 48.46], [-11.22, 8.63, 48.45], [-11.22, 4.07, 48.1], [-9.14, 5.99, 48.16], [-11.23, 4.24, 45.48], [-9.14, 1.61, 45.43], [-9.14, 6.16, 45.43], [-11.23, 8.01, 45.28], [-9.14, 6.19, 42.67], [-11.23, 3.59, 42.51], [-11.22, 8.06, 42.51], [-9.14, 0.98, 42.35], [-11.22, 8.12, 39.79], [-9.14, 5.51, 39.63], [-9.14, 1.04, 39.63], [-11.22, 2.91, 39.47], [-9.14, 1.1, 36.91], [-11.23, 7.44, 36.75], [-11.22, 2.97, 36.75], [-9.14, 4.83, 36.59], [-11.23, 3.01, 33.99], [-9.15, 0.47, 33.87], [-9.13, 4.87, 33.87], [-11.24, 6.78, 33.81], [-9.18, 4.96, 31.19], [-7.06, 2.42, 31.04], [-11.14, 6.87, 31.19], [-9.16, 8.66, 30.91], [-0.78, 2.34, 48.46], [-2.87, 8.63, 48.45], [-2.87, 4.07, 48.1], [-0.78, 5.99, 48.16], [-2.87, 4.24, 45.48], [-0.78, 1.61, 45.43], [-0.78, 6.16, 45.43], [-2.87, 8.01, 45.28], [-0.78, 6.19, 42.67], [-2.87, 3.59, 42.51], [-2.87, 8.06, 42.51], [-0.78, 0.98, 42.35], [-2.87, 8.12, 39.79], [-0.78, 5.51, 39.63], [-0.78, 1.04, 39.63], [-2.87, 2.91, 39.47], [-0.78, 1.1, 36.91], [-2.87, 7.44, 36.75], [-2.87, 2.97, 36.75], [-0.78, 4.83, 36.59], [-2.88, 3.02, 33.99], [-0.76, 0.49, 33.78], [-0.78, 4.87, 33.83], [-2.87, 6.82, 33.63], [-0.72, 5.0, 31.14], [-11.14, 2.45, 30.59], [-2.84, 6.77, 30.92], [-0.64, 8.65, 30.72]], "relaxed_positions_A": [[-4.73, 8.49, 7.54], [-3.59, 1.92, 8.36], [-3.58, 6.33, 8.39], [-4.94, 4.25, 7.7], [-1.54, 6.3, 9.99], [-6.18, 8.62, 9.95], [-6.24, 4.15, 9.99], [-1.52, 2.0, 10.18], [-4.7, 4.1, 12.17], [-3.13, 6.42, 12.28], [-3.13, 1.95, 12.28], [-4.7, 8.75, 12.38], [-1.57, 1.9, 14.43], [-6.27, 4.23, 14.52], [-6.27, 8.7, 14.52], [-1.57, 6.56, 14.61], [-4.7, 8.65, 16.66], [-3.13, 2.03, 16.75], [-3.13, 6.5, 16.75], [-4.7, 4.36, 16.85], [-1.57, 6.45, 18.9], [-6.27, 8.78, 18.99], [-6.27, 4.31, 18.99], [-1.57, 2.17, 19.08], [-4.7, 4.26, 21.13], [-3.13, 6.59, 21.23], [-3.13, 2.11, 21.23], [-4.7, 8.92, 21.32], [-1.49, 2.04, 23.31], [-6.36, 4.38, 23.39], [-6.3, 8.88, 23.45], [-1.52, 6.71, 23.51], [-4.75, 8.81, 25.6], [-3.08, 2.09, 25.6], [-3.22, 6.7, 25.52], [-4.62, 4.46, 25.57], [-1.99, 6.51, 27.82], [-6.04, 8.85, 28.14], [-6.56, 4.41, 27.25], [-1.57, 2.37, 27.92], [-11.0, 8.49, 7.54], [-9.85, 1.92, 8.36], [-9.84, 6.33, 8.39], [-11.21, 4.25, 7.7], [-7.8, 6.3, 9.99], [-12.44, 8.62, 9.95], [-12.51, 4.15, 9.99], [-7.78, 2.0, 10.18], [-10.97, 4.1, 12.17], [-9.4, 6.42, 12.28], [-9.4, 1.95, 12.28], [-10.96, 8.75, 12.38], [-7.83, 1.9, 14.43], [0.0, 4.23, 14.52], [0.0, 8.7, 14.52], [-7.83, 6.56, 14.61], [-10.96, 8.65, 16.66], [-9.4, 2.03, 16.75], [-9.4, 6.5, 16.75], [-10.96, 4.36, 16.85], [-7.83, 6.45, 18.9], [0.0, 8.78, 18.99], [0.0, 4.31, 18.99], [-7.83, 2.17, 19.08], [-10.96, 4.26, 21.13], [-9.4, 6.59, 21.23], [-9.4, 2.11, 21.23], [-10.96, 8.92, 21.32], [-7.9, 2.04, 23.38], [-12.47, 4.38, 23.49], [-12.47, 8.84, 23.52], [-7.87, 6.74, 23.57], [-11.1, 8.75, 25.84], [-9.43, 2.04, 25.75], [-9.37, 6.77, 25.78], [-10.85, 4.53, 25.81], [-7.78, 6.57, 27.9], [-0.4, 8.79, 28.13], [-0.44, 4.55, 27.26], [-7.71, 2.22, 27.92], [-4.95, 2.37, 48.43], [-7.04, 8.66, 48.42], [-7.04, 4.1, 48.08], [-4.95, 6.02, 48.13], [-7.04, 4.27, 45.45], [-4.95, 1.64, 45.4], [-4.95, 6.19, 45.41], [-7.04, 8.04, 45.25], [-4.95, 6.22, 42.64], [-7.04, 3.62, 42.48], [-7.04, 8.09, 42.48], [-4.95, 1.01, 42.32], [-7.04, 8.15, 39.76], [-4.95, 5.55, 39.6], [-4.95, 1.07, 39.6], [-7.04, 2.94, 39.45], [-4.95, 1.14, 36.88], [-7.04, 7.47, 36.72], [-7.04, 3.0, 36.72], [-4.95, 4.87, 36.57], [-7.02, 3.05, 34.01], [-4.96, 0.45, 33.76], [-4.95, 4.93, 33.82], [-7.03, 6.78, 33.7], [-4.96, 5.02, 31.09], [-2.99, 2.47, 30.89], [-7.17, 6.84, 31.03], [-4.99, 8.62, 30.49], [-9.13, 2.37, 48.43], [-11.21, 8.66, 48.42], [-11.22, 4.1, 48.08], [-9.13, 6.02, 48.13], [-11.22, 4.27, 45.45], [-9.13, 1.64, 45.4], [-9.13, 6.19, 45.41], [-11.22, 8.04, 45.25], [-9.13, 6.22, 42.64], [-11.22, 3.62, 42.48], [-11.22, 8.09, 42.48], [-9.13, 1.01, 42.32], [-11.22, 8.15, 39.76], [-9.13, 5.55, 39.6], [-9.13, 1.07, 39.6], [-11.22, 2.94, 39.45], [-9.13, 1.14, 36.88], [-11.22, 7.47, 36.72], [-11.22, 3.0, 36.72], [-9.13, 4.87, 36.57], [-11.22, 3.04, 33.98], [-9.15, 0.48, 33.86], [-9.12, 4.87, 33.87], [-11.23, 6.77, 33.79], [-9.17, 4.96, 31.19], [-7.06, 2.43, 31.05], [-11.13, 6.86, 31.21], [-9.15, 8.64, 30.9], [-0.77, 2.37, 48.43], [-2.86, 8.66, 48.42], [-2.86, 4.1, 48.08], [-0.78, 6.02, 48.13], [-2.87, 4.27, 45.45], [-0.78, 1.64, 45.4], [-0.78, 6.19, 45.41], [-2.87, 8.04, 45.25], [-0.77, 6.22, 42.64], [-2.86, 3.62, 42.48], [-2.86, 8.09, 42.48], [-0.77, 1.01, 42.32], [-2.86, 8.15, 39.76], [-0.78, 5.55, 39.6], [-0.77, 1.07, 39.6], [-2.86, 2.94, 39.45], [-0.77, 1.14, 36.88], [-2.86, 7.47, 36.72], [-2.86, 3.0, 36.72], [-0.77, 4.87, 36.57], [-2.88, 3.05, 33.98], [-0.75, 0.5, 33.78], [-0.77, 4.87, 33.83], [-2.86, 6.81, 33.62], [-0.71, 5.01, 31.13], [-11.13, 2.44, 30.59], [-2.83, 6.76, 30.95], [-0.63, 8.64, 30.74]], "largest_force_eV_per_A": 0.047}, "notes_on_the_results": {"warnings": ["In the slab of KHoS₂, the elements' potentials have shifted from the bulk's by amounts that differ by 0.32 eV, and their mean places its edges."]}, "run_times": ["structure search with the learned potential PET-MAD and D3 (164 atoms): 178 s on 16 vCPUs (AMD EPYC).", "r²SCAN+rVV10 potentials and edges of a bulk crystal in our DFT code, 2 runs (4 atoms): 5 to 6 s each on 16 vCPUs (AMD EPYC).", "HSE06 band edges of a bulk crystal in our DFT code (4 atoms): 8 s on 16 vCPUs (AMD EPYC).", "HSE06 band edges of a bulk crystal in our DFT code (4 atoms): 18 s on 16 vCPUs (AMD EPYC).", "r²SCAN+rVV10 relaxation of a slab in our DFT code, 3 runs (80 to 164 atoms): 35 to 667 s each on 16 vCPUs (AMD EPYC, Intel Xeon).", "r²SCAN+rVV10 single point of a slab in our DFT code, 3 runs (80 to 164 atoms): 104 to 673 s each on 16 vCPUs (AMD EPYC, Intel Xeon)."]}